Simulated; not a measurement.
{"formula": "Fr2CoSe2", "space_group": "Ibam", "property": "relaxed structure and formation energy", "method": {"name": "r²SCAN+rVV10", "program": "dft", "known_error": "On compounds with a large volume per atom in our tests, it missed measured formation enthalpies by 0.06 eV per atom and volumes by 1.7% on average."}, "notes": ["DFT took every step of the relaxation. No distortion of lower symmetry was looked for, except any that an order of spins or orbitals brings, so the crystal may be unstable against one.", "The values with spin–orbit coupling rest on a further run, with no atom moved and the spins started along c. All the others leave it out.", "The hull is built from a list of measured and predicted phases of these elements, in the same method. Most of those were relaxed by a learned potential and then loosely by DFT, which in a few left the potential's cell as it was.", "Our list of phases has no other structure of this formula, so none was compared.", "Nearly all the compounds of Fr from which the hull is built are copies of like elements' compounds, so a missing competing phase is likelier than usual.", "Francium has no stable isotope, so this crystal is radioactive.", "Its gap is called direct or indirect in the zone of the magnetic cell, which is twice as large as the crystal's primitive cell and folds its bands.", "Without a U, the gap in r²SCAN+rVV10 of a compound with moments on an open d shell can be several times too narrow.", "r²SCAN+rVV10 can choose the wrong magnetic order, or give one to a crystal that really has none."], "values": {"formation_energy_eV_per_atom": -0.958, "energy_above_hull_meV_per_atom": 0, "band_gap_eV": 1.5, "gap_is_direct": false, "least_direct_gap_eV": 1.52, "density_g_per_cm3": 6.16, "volume_Å3_per_atom": 35.75, "magnetic_order": "antiferromagnetic", "kind_of_order_is_decided_in_this_method": true, "net_moment_μB_per_formula_unit": 0.0, "formation_energy_with_spin_orbit_eV_per_atom": -0.962, "band_gap_with_spin_orbit_eV": 1.49, "dimensions_of_bonding": 3, "is_polar": false, "nearest_neighbours_Å": {"Co–Se": 2.45, "Fr–Se": 3.62}, "neighbours": {"Fr": "6 Se at 3.62 to 3.85 Å and 2 Co at 3.70 Å", "Co": "4 Se at 2.45 Å [CoSe₄ tetrahedron, angles 96 to 119°]", "Se": "2 Co at 2.45 Å (84° apart) and 6 Fr at 3.62 to 3.85 Å"}, "shortest_distances_of_other_pairs_Å": {"Co–Co": 3.29}, "lowest_mixture_of_other_formulas": [{"formula": "Fr2Co3Se4", "space_group": "Ibam", "share_of_atoms": 0.6, "formation_energy_eV_per_atom": -0.711, "structure_is_by_analogy": true}, {"formula": "Fr2Se", "space_group": "Pnma", "share_of_atoms": 0.4, "formation_energy_eV_per_atom": -1.234, "structure_is_by_analogy": true}], "energy_above_that_mixture_meV_per_atom": -38}, "structure": {"cell": {"a": 7.489, "b": 14.501, "c": 6.584}, "sites": [["Fr", "8j", 0.1658, 0.3497, 0], ["Co", "4a", 0, 0, 0.25], ["Se", "8j", 0.1673, 0.0911, 0]], "relaxed_in": "r²SCAN+rVV10", "before_relaxation": {"source": "a guess, made by putting other elements into another crystal's structure, with its cell estimated from like compounds, by learned potentials and a fit to DFT's volumes", "space_group": "Ibam", "cell": {"a": 7.677, "b": 14.685, "c": 6.751}, "sites": [["Fr", "8j", 0.17, 0.353, 0], ["Co", "4a", 0, 0, 0.25], ["Se", "8j", 0.1681, 0.0933, 0]]}}, "notes_on_the_results": {"notes": ["Through its 4 Se, Co shares edges with 2 Co. That count leaves out Fr.", "The formation energy is relative to bcc Fr (a calculated form, as the solid has never been made), ferromagnetic fcc Co (lower in r²SCAN+rVV10 than its usual form) and trigonal Se.", "The relaxed crystal is itself among the listed phases, one built by analogy with a form of Cs₂CoSe₂."]}, "run_times": {"relaxation_and_ground_state": ["r²SCAN+rVV10 single point, 8 runs: from 31 s (10 atoms, 32 k-points, light settings) to 9.9 min (10 atoms, 32 k-points, spin-polarised) on 4 vCPUs (Intel Xeon), summing to 30 min.", "r²SCAN+rVV10 single point, 5 runs (spin-polarised): from 36 s (20 atoms, 24 k-points, light settings) to 2.1 min (20 atoms, 16 k-points, light settings) on 16 vCPUs, summing to 6.1 min.", "r²SCAN+rVV10 relaxation, 5 runs (spin-polarised): from 92 s (10 atoms, 120 k-points, 5 steps) to 5.1 min (10 atoms, 256 k-points, 5 steps) on 16 vCPUs, summing to 18 min.", "r²SCAN+rVV10 single point with band energies, 3 runs (20 atoms, spin-polarised): from 41 s (8 k-points, bands at 11 k-points) to 3.4 min (60 k-points, bands at 37 k-points) on 16 vCPUs, summing to 5.0 min.", "r²SCAN+rVV10+SOC single point with band energies (20 atoms, 8 k-points, bands at 11 k-points): 13 min on 16 vCPUs (Intel Xeon).", "Together these used 13 vCPU-hours."]}}